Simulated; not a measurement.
{"formula": "LaInOSe2", "space_group": "Aem2", "property": "Raman spectrum", "method": {"name": "harmonic modes at Γ, from force constants, Born charges and Raman tensors by perturbation theory in r²SCAN, with Placzek's formula for a powder's areas at 532 nm and 300 K, off resonance", "program": "The DFT code, with our own scripts for the modes, their symmetries and their areas", "known_error": "In our tests on 40 insulators, half of 110 measured Raman lines were met within 1.4%, and nine in ten within 7%; none of those crystals had an imaginary mode at Γ."}, "notes": ["Strongest means of largest area. Widths aren't calculated, and a narrow line may stand taller.", "A mode whose frequency is imaginary or zero has no Raman strength.", "Only a few kinds of bond are examined in naming a mode's motion, so it may also stretch others.", "A negative frequency is an imaginary one.", "Stability away from Γ wasn't calculated.", "The remaining notes are on the crystal's structure and ground state.", "The gap in r²SCAN is typically 20 to 30% too narrow, by our tests."], "caution": "Some of these results are doubtful; see the notes after them.", "structure": {"cell": {"a": 13.417, "b": 5.831, "c": 5.927}, "sites": [["La", "4c", 0.0899, 0.25, 0], ["In", "4c", 0.3907, 0.25, 0.4379], ["O", "4a", 0, 0, 0.2483], ["Se", "4c", 0.2059, 0.25, 0.5009], ["Se", "4c", 0.4134, 0.25, 0.9843]], "relaxed_in": "r²SCAN", "starting_structure": "a guess, made by putting other elements into another crystal's structure, and relaxing or resizing it with learned potentials"}, "values": {"lines_allowed_by_symmetry": 27, "strongest_line_cm-1": null, "strongest_line_percent_of_area": null, "strongest_line_efficiency_1e-9_per_cm_per_sr": null, "total_efficiency_1e-9_per_cm_per_sr": null, "lines": [{"frequency_cm-1": -41, "symmetry": "B2", "area_percent_of_strongest": null, "kinetic_energy_and_motion": "In 71%, Se 22%; stretches In–Se"}, {"frequency_cm-1": -28, "symmetry": "A2", "area_percent_of_strongest": null, "kinetic_energy_and_motion": "In 98%; stretches In–Se"}, {"frequency_cm-1": 33, "symmetry": "A1", "area_percent_of_strongest": null, "kinetic_energy_and_motion": "In 40%, La 35%, Se 21%"}, {"frequency_cm-1": 49, "symmetry": "B1", "area_percent_of_strongest": null, "kinetic_energy_and_motion": "In 84%"}, {"frequency_cm-1": 50, "symmetry": "B2", "area_percent_of_strongest": null, "kinetic_energy_and_motion": "Se 61%, La 34%; stretches In–Se"}, {"frequency_cm-1": 73, "symmetry": "B1", "area_percent_of_strongest": null, "kinetic_energy_and_motion": "Se 72%, La 21%"}, {"frequency_cm-1": 79, "symmetry": "A2", "area_percent_of_strongest": null, "kinetic_energy_and_motion": "Se 83%, La 17%"}, {"frequency_cm-1": 80, "symmetry": "B1", "area_percent_of_strongest": null, "kinetic_energy_and_motion": "La 49%, Se 39%"}, {"frequency_cm-1": 89, "symmetry": "A1", "area_percent_of_strongest": null, "kinetic_energy_and_motion": "Se 61%, La 19%, In 18%"}, {"frequency_cm-1": 98, "symmetry": "A1", "area_percent_of_strongest": null, "kinetic_energy_and_motion": "Se 55%, In 40%"}, {"frequency_cm-1": 107, "symmetry": "B2", "area_percent_of_strongest": null, "kinetic_energy_and_motion": "Se 80%, La 19%"}, {"frequency_cm-1": 122, "symmetry": "B1", "area_percent_of_strongest": null, "kinetic_energy_and_motion": "La 86%"}, {"frequency_cm-1": 123, "symmetry": "A1", "area_percent_of_strongest": null, "kinetic_energy_and_motion": "Se 72%, In 26%; stretches In–Se"}, {"frequency_cm-1": 129, "symmetry": "A2", "area_percent_of_strongest": null, "kinetic_energy_and_motion": "La 73%, Se 27%"}, {"frequency_cm-1": 138, "symmetry": "A2", "area_percent_of_strongest": null, "kinetic_energy_and_motion": "Se 89%; stretches In–Se"}, {"frequency_cm-1": 164, "symmetry": "B1", "area_percent_of_strongest": null, "kinetic_energy_and_motion": "Se 86%; stretches In–Se"}, {"frequency_cm-1": 170, "symmetry": "A1", "area_percent_of_strongest": null, "kinetic_energy_and_motion": "Se 86%; stretches In–Se"}, {"frequency_cm-1": 183, "symmetry": "B1", "area_percent_of_strongest": null, "kinetic_energy_and_motion": "Se 88%; stretches In–Se"}, {"frequency_cm-1": 184, "symmetry": "A1", "area_percent_of_strongest": null, "kinetic_energy_and_motion": "La 86%"}, {"frequency_cm-1": 239, "symmetry": "B1", "area_percent_of_strongest": null, "kinetic_energy_and_motion": "In 50%, Se 46%; stretches In–Se"}, {"frequency_cm-1": 263, "symmetry": "A1", "area_percent_of_strongest": null, "kinetic_energy_and_motion": "Se 56%, In 43%; stretches In–Se"}, {"frequency_cm-1": 275, "symmetry": "B2", "area_percent_of_strongest": null, "kinetic_energy_and_motion": "O 91%; stretches La–O"}, {"frequency_cm-1": 279, "symmetry": "A1", "area_percent_of_strongest": null, "kinetic_energy_and_motion": "O 91%; stretches La–O"}, {"frequency_cm-1": 302, "symmetry": "B2", "area_percent_of_strongest": null, "kinetic_energy_and_motion": "O 100%; stretches La–O"}, {"frequency_cm-1": 395, "symmetry": "A2", "area_percent_of_strongest": null, "kinetic_energy_and_motion": "O 100%; stretches La–O"}, {"frequency_cm-1": 414, "symmetry": "B1", "area_percent_of_strongest": null, "kinetic_energy_and_motion": "O 100%; stretches La–O"}, {"frequency_cm-1": 457, "symmetry": "B1", "area_percent_of_strongest": null, "kinetic_energy_and_motion": "O 89%; stretches La–O"}], "optical_modes_by_where_symmetry_allows_them": {"Raman": "5A2", "Raman and infrared": "8A1 + 9B1 + 5B2"}, "mean_electronic_permittivity": 7.31}, "ground_state": {"method": "r²SCAN", "program": "dft", "energy_above_hull_meV_per_atom": 0, "magnetic_order": "none"}, "notes_on_the_results": {"notes": ["Its lines under 50 cm⁻¹ aren't counted among the strongest, in the shares or in the efficiencies. They lie close to the laser's own line, and their areas go nearly as the inverse square of an unsure frequency. As calculated, and in percent of the strongest line above 50 cm⁻¹, those areas are 4 at 33, under 1 at 49 and 12 at 50 cm⁻¹.", "By the unsettled areas, the line of largest area above 50 cm⁻¹, at 123 cm⁻¹ and of symmetry A1, has an efficiency of 2861 × 10⁻⁹ per cm and steradian, and 35% of the area of all the transverse lines above 50 cm⁻¹. Together, they have 8237 × 10⁻⁹ per cm and steradian.", "The line at 170 cm⁻¹ is 67% as strong as the strongest, so the calculation's error could make them change places.", "No strongest line or area counts as a value, since the structure is unstable as calculated.", "In the vibration at 123 cm⁻¹, with the largest move of an atom taken as 0.1 Å, the first-order changes of length include −0.01 to +0.15 Å for In–Se (2.51 to 2.94 Å long, and changing most at 2.71) and −0.06 to +0.03 Å for La–Se (3.31 to 3.35 Å long, and changing most at 3.34).", "For the three strongest lines above 50 cm⁻¹ by the unsettled areas, the sites with at least 15% of the kinetic energy are: Se2 (57%), In (26%) and Se1 (16%) in the A1 line at 123 cm⁻¹; Se2 (75%) in the A1 line at 170 cm⁻¹; Se1 (50%) and In (43%) in the A1 line at 263 cm⁻¹. An element's sites are numbered in the structure's order.", "With a least direct gap of only 1.33 eV in r²SCAN, the Raman strengths are rough, and in our test a gap of 1.2 eV gave ZnO the wrong strongest line. They grow fast as a gap narrows, so any error in the gap shows in them, and a laser of 2.33 eV that is near the real gap, or above it, gives other strengths, by resonance.", "An imaginary frequency means that in r²SCAN the crystal would distort along that vibration. Moving the atoms along the vibration at 41i cm⁻¹ would lower the space group to Pc.", "Polar modes are given at their transverse frequencies, with only the Raman area that is scattered within about 15 cm⁻¹ of those. Their longitudinal and oblique waves scatter at other frequencies, up to 516 cm⁻¹, and are left out of the lines, the total and the shares."]}, "run_times": {"this_property": ["r²SCAN DFPT Γ-point phonons, permittivity and Born charges with their ground state (10 atoms, 120 k-points, further k-points of its own for the field's response): 82 s on 16 vCPUs (AMD EPYC).", "r²SCAN DFPT Raman tensors and χ⁽²⁾ with their ground state (10 atoms, 72 k-points, 192-point k-mesh for the density and further k-points of its own for the field's response): 8.6 min on 16 vCPUs (AMD EPYC).", "Together these used 2.7 vCPU-hours."]}}